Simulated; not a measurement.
{"reaction": "Rh(C2H4)(acac) + HBr → RhH(C2H4)(acac)Br", "what": "Oxidative addition in the gas: the metal inserts into the Br–H bond of HBr.", "abbreviations": {"acac": "acetylacetonate, C5H7O2"}, "about": "One reaction of two uncharged molecules in the gas. The first is a precursor for atomic layer or chemical vapour deposition, a fragment of one or the product of its earlier exchanges, and the other a co-reactant, etchant, by-product or radical that it may meet. Such reactions run where doses overlap, and are only analogues of those on a surface. The reaction was listed by rule, so the same pair may react faster in another way, and its molecules may never have been made. Each is taken as a monomer, though some, such as BH3 and many of Al's, dimerise. Formulas show which atoms are joined, and no multiple bonds.", "method": {"program": "PySCF 2.15.1, in Gaussian basis sets with density fitting. Elements beyond Kr have scalar-relativistic core potentials, and lighter ones no relativity.", "search": "The learned potential OrbMol-v2 searched each molecule's shapes, conformers and spins. It sought the path from random guesses with the bonds half made, and by drawing the free molecules together, and followed each saddle down on both sides. Isomers of one complex are taken to interconvert freely.", "structures": "The lowest few forms of each molecule and the lowest path's saddles were relaxed in ωB97X-D3(BJ), in def2-TZVP with def2-SVP on C and H. So were that path's intermediates, and the reactants' complex and the deepest one where the potential binds them by over 34 kJ/mol, in one whole spin. That functional also gave the harmonic vibrations (by finite differences), the dipoles, the Mayer bond orders and the Hirshfeld charges, whose free atoms are spherical, spin-restricted Hartree–Fock ones.", "energies": "Single points on those structures in def2-TZVPD, with no counterpoise correction. ωB97M-V is the main method, and each molecule has the spin that is lowest in it. Open shells are unrestricted, and so is a singlet saddle, pair's complex or molecule with a partly filled d shell, where ωB97X-D3(BJ) finds that lower. Those states were tested for stability only in that functional, from which the others start. The d⁰ molecules of Cr, Ru and Os were tested too, unless a doubt says otherwise, but are taken as open shells only where all four functionals prefer that by 8 kJ/mol or more, since exact exchange favours it. Other singlet molecules are restricted and untested. r²SCAN has no exact exchange, and usually puts barriers too low. Spin–orbit coupling is left out, but for the levels of free O, OH and halogen atoms, which are from separate first-order PBE0 runs in our DFT code.", "thermal_terms": "Ideal gases at 1 bar, of rigid rotors with unscaled harmonic vibrations, each in one conformer. The entropy of modes under about 100 cm⁻¹ is damped by Grimme's formula. All the methods share these terms.", "rates": "Transition-state theory from the free reactants over each saddle, with Eckart's tunnelling. That is in series with their meeting, as hard spheres 5 Å across, and with the products' parting, by detailed balance with such a meeting (or for a single product, with its falling apart at kT/h). They're forward rates, in the limit of high pressure, with any complex in a steady state. An error of 10 kJ/mol changes one eightfold at 300 °C. The shared entropies' error can be tenfold too, and isn't in the spread."}, "known_errors": ["Against measurements on small molecules, ωB97M-V missed three of our five marks. Its reaction enthalpies are off by 7 kJ/mol on average (8%) in 27 cases with no transition metal, which passed, and by 20 (24%) in 14 with one, which missed. Its 16 rates of abstraction are off threefold on average, which passed. Its 12 other rates are off twentyfold, and their changes between like cases by 106%, which missed. The worst are its only two of transition metals: Ti(NMe2)4 with NH3 is ten million times too slow, for no known reason, and Fe(CO)4 with H2, which changes spin, 20,000 times too fast. Its 20 activation energies are off by 7 kJ/mol (42%), which missed. In that order CCSD(T), which lacks that Ti case, is off by 6%, 16%, elevenfold, eightfold and 21%. Four more cases have no calculated rate. Nearly all the rates are of silanes and germanes, and none is of Mo, W, Ru, Rh or Ir, nor of an exchange between centres, a silylation, an addition to an oxo or a transfer of O.", "In 47 random cases with a rate, most of them small, a separate search from other random starts gave one over ten times higher in 1 (2%), by 300,000 times, and over ten times lower in 2.", "DFT refines only the potential's lowest saddle for a stage, unless that fails. "], "molecules": {"Rh(C2H4)(acac)": {"spin": "singlet", "other_spins_over_it_kJ_mol": {"triplet": {"ωB97M-V": 33.1, "PW6B95-D3(BJ)": 39.2, "PBE0-D3(BJ)": 32.6, "r²SCAN-D4": 37.9}}, "charges_e": ["Rh +0.33"], "dipole_D": 1.58, "symmetry_number": 1}, "HBr": {"spin": "singlet", "reacting_bonds": ["Br–H 1.42 Å, order 0.99"], "charges_e": ["Br -0.10"], "dipole_D": 0.95, "symmetry_number": 1}, "RhH(C2H4)(acac)Br": {"spin": "singlet", "reacting_bonds": ["Rh–Br 2.41 Å, order 0.92", "Rh–H 1.48 Å, order 0.93"], "charges_e": ["Rh +0.42"], "dipole_D": 6.05, "symmetry_number": 1}}, "the_parted_bond_in_the_product": "Br–H 2.79 Å, order 0.02", "reaction_enthalpy_at_298_K_kJ_mol": {"ωB97M-V": -133.0, "PW6B95-D3(BJ)": -131.5, "PBE0-D3(BJ)": -140.0, "r²SCAN-D4": -163.9, "range": "32.4 kJ/mol, 23% of their mean size", "signs": "agree"}, "of_which_zero_point_kJ_mol": 11.7, "reaction_entropy_at_298_K_J_mol_K": -148.9, "ωB97M-V_reaction_free_energy_at_1_bar_kJ_mol": {"100 °C": -77.2, "200 °C": -62.0, "300 °C": -46.8, "400 °C": -31.8}, "paths": [{"whole_spin": "singlet", "tries": 88, "path": "The lowest found. A lower one may exist.", "stages": [{"no_barrier": "On the potential the free reactants can fall together into the product with no barrier. ωB97X-D3(BJ) single points at 18 places on that approach, from +4 to -150 kJ/mol over those molecules in their lowest spins, show none over 4 kJ/mol, though one between two of them wouldn't show, and that functional and basis tend to bind more than ωB97M-V does."}], "lowest_complexes_found": [{"what": "the reactants' complex", "enthalpy_over_the_free_reactants_at_298_K_kJ_mol": {"ωB97M-V": -73.0, "PW6B95-D3(BJ)": -71.1, "PBE0-D3(BJ)": -75.0, "r²SCAN-D4": -79.7, "range": "8.6 kJ/mol, 12% of their mean size", "signs": "agree"}, "entropy_at_298_K_J_mol_K": -142.1, "parting": ["Br–H 1.43 Å, order 0.94"], "forming": ["Rh–Br 2.48 Å, order 0.45", "Rh–H 2.90 Å, order 0.00"], "charge_on_the_first_reactants_atoms_e": -0.19}]}], "rates": {"no_saddle": "The methods enter only by the reaction's free energy, so their agreement says nothing of the rate's error.", "°C": [100, 200, 300, 400], "log10_rate_constant_cm3_per_molecule_and_s": {"hard spheres": [-9.5, -9.5, -9.5, -9.4]}, "ωB97M-V_log10_chance_per_collision": [0.0, 0.0, 0.0, 0.0], "ωB97M-V_limited_at_300_°C_by": "the reactants' meeting, so this is only a ceiling, and the need to line up can make the real rate far lower"}, "doubts": ["A single product has to lose its energy in collisions, so at a reactor's low pressure the rate can be far lower, or the product may fall apart in another way."], "run_times": ["search over shapes, conformers and spins, with the learned potential OrbMol-v2, 3 runs (2 to 23 atoms): 14 to 138 s each on 4 vCPUs (AMD EPYC).", "ωB97X-D3(BJ) relaxations and vibrations, and single points in four functionals, in PySCF (21 atoms): 4,312 s on 8 vCPUs (AMD EPYC).", "ωB97X-D3(BJ) relaxations and vibrations, and single points in four functionals, in PySCF (2 atoms): 10 s on 4 vCPUs (AMD EPYC).", "ωB97X-D3(BJ) relaxations and vibrations, and single points in four functionals, in PySCF (23 atoms): 3,502 s on 16 vCPUs (AMD EPYC).", "search for a reaction's path, with the learned potential OrbMol-v2 (23 atoms): 635 s on 16 vCPUs (AMD EPYC).", "ωB97X-D3(BJ) single points along a path, in PySCF (23 atoms): 2,008 s on 16 vCPUs (AMD EPYC).", "ωB97X-D3(BJ) relaxation of a complex, its vibrations, and single points in four functionals, in PySCF (23 atoms): 2,981 s on 16 vCPUs (AMD EPYC)."]}